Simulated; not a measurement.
{"formula": "Sc3Rh3Ga8", "space_group": "Immm", "property": "Bader charges", "method": {"name": "r²SCAN, with Bader's analysis of the density", "program": "our DFT code", "known_error": "In our tests on over 100 crystals, our DFT code's and VASP's mean charges of an element differed by 0.01 e in the median, and by about 0.3 e at most, in perchlorates, where our DFT code's match a calculation with all the electrons."}, "notes": ["Sites are numbered by element in the order of the structure's list, and are given only where an element's atoms differ by 0.05 e or more.", "A Bader charge is not an oxidation state: in a salt it's usually smaller, and in an alloy it also counts how the atoms share the space.", "Our own script averages the atoms' charges, and gives any maximum of the density on a bond between two like atoms of a non-metal or metalloid to those atoms.", "Electrons between the atoms, as in an electride, count as an atom's unless the density has a maximum there."], "structure": {"cell": {"a": 4.052, "b": 9.617, "c": 11.99}, "sites": [["Sc", "2a", 0, 0, 0], ["Sc", "4i", 0, 0, 0.3325], ["Rh", "2d", 0.5, 0, 0.5], ["Rh", "4h", 0, 0.2164, 0.5], ["Ga", "8l", 0, 0.2858, 0.1257], ["Ga", "8l", 0, 0.373, 0.3319]], "relaxed_in": "r²SCAN", "starting_structure": "a guess, made by putting other elements into a known structure and scaling its cell"}, "values": {"mean_charges_e": {"Sc": 1.58, "Rh": -0.99, "Ga": -0.22}, "charges_of_unlike_sites_e": {"Rh1": -0.88, "Rh2": -1.04, "Ga1": -0.04, "Ga2": -0.41}, "mean_basin_volumes_Å3": {"Sc": 11.9, "Rh": 19.1, "Ga": 17.6}}, "ground_state": {"method": "r²SCAN", "program": "our DFT code", "energy_above_hull_meV_per_atom": 81, "magnetic_order": "none"}, "run_times": {"this_property": ["Our DFT code, r²SCAN single point with Bader charges (14 atoms, 375 k-points): 17 s on 16 vCPUs (AMD EPYC)."]}}